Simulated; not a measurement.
{"film": "amorphous In–Ga–Zn oxide (In:Ga:Zn = 5:1:3)", "defect": "one added O", "method": "Plane-wave PAW DFT in our DFT code, at the one k-point (¼, ¼, ¼) and at the film's own fixed lattice. r²SCAN found the structures, with the middle of a smooth cutoff at 330 eV in the searches and then at 540 eV. HSE06, DD-PBE0 and HISS are single points at those structures, at 510 eV. DD-PBE0 has 1/ε∞ = 0.255 of exact exchange, by the film's calculated ε∞, and HISS is a double range-separated hybrid. An even number of electrons was relaxed without spin, and then tested for a lower magnetic state in r²SCAN, but in the hybrids only at a peroxide's saddles with a narrow gap. \"HSE06, relaxed\" is no single point, but has each structure converged again in HSE06. At each charge DFT relaxed starting structures about the site. Where a first round of those gave a form of the wanted sort, with an even number of electrons, a learned potential proposed more. The lowest form of that sort was taken, which needn't be the lowest in the cell. Where hops were searched, it then settled, step by step, into any lower minimum that it reaches with its charge kept, either over less than 0.2 eV or, if that minimum is no hop away, by a way no higher than its lowest hop. The film wasn't annealed about it. At −2 the added O is an oxide ion like the rest, and is taken to be the one that is left over when all O are matched to the perfect film's sites by the least movement. At 0 two O are bonded, as a peroxide. The first starts lay within about 3.5 Å of the chosen O, and were followed wherever they relaxed to. The charge −1, which has one hole within 4.2 Å of the added O, was searched from their forms. A single hole counts as trapped if two atoms have at least 0.45 of its spin in r²SCAN, by Hirshfeld's moments. r²SCAN tends to spread a hole, and to distort the film too little about it. It may find none where a hybrid would, and the hybrids' single points may bind one too weakly. That, or a missed form, would make the correlation energy U too low. So a hole was also relaxed in HSE06 directly, with the metals pushed back from one O near the defect, and the spin set there. It began from r²SCAN's lowest minimum, or from the form with no hole, and r²SCAN's starts may include its result. In \"HSE06, relaxed\", levels and comparisons between sites take the lower of the two forms, unless that hole went over 4.2 Å away. Where it's over 0.1 eV the lower, those comparisons leave out the other methods' values that involve this charge, as a film's means always do. They leave out those values in every method where HSE06's hole didn't stay at the defect, and r²SCAN's lies over 0.2 eV above one that spread or went elsewhere. A hop moves the defect by over 1.5 Å, or changes which anions are bonded to each other. It keeps its charge all the way, and in r²SCAN has a barrier back of at least 0.15 eV. Ways on which the charge leaves for a band weren't aimed at, and don't count. An oxide ion often moves by pushing on the next, so any O within 3 Å of it may make that move. But where the spare's own place moves no more than 1.5 Å, it's called a rearrangement, and isn't ranked among the ion's hops. A peroxide's paths were searched without spin, so a lower one on which its two holes part would be missed. A hop's barrier is r²SCAN's highest saddle over the start, with no zero-point energy or correction for images. Where it has several, those within 0.1 eV of that one were tested too, and some lower ones, as where its prefactor is large. So was every saddle at which a peroxide's bond is over 1.6 Å long, or shared with a third O, as the hybrids raise those. Its rate adds the waiting time over any of them that lengthens the wait by a quarter or more in some method. An untested one may still be the slowest. A rate is along that one way, and counts no time in any minimum but the start. A hop's end may fall further. A single hop may be undone, so these aren't the activation energies of diffusion. Rates are from harmonic transition-state theory with quantum modes and no thermal expansion, times Skodje and Truhlar's tunnelling factor for a parabolic barrier. A prefactor is one saddle's rate divided by exp(−barrier/kT), so it includes the zero-point energy, which the barrier leaves out. Every method's rate has r²SCAN's prefactor, in which any other mode within 15 cm⁻¹ of zero counts as 15. A hop is a site's lowest of its sort in r²SCAN, even where the defect would sooner ionise. A site has no value where none of that sort was converged, and may have none where its search suggests a lower one, so those that have one needn't be typical. Nor has it one in a method in which the hop is shallow, with a filled level at its start or a counted saddle over the conduction edge or within 0.3 eV of it. Of a site's hops that end with the same sort of bonds among anions, only the lowest counts, and none does where a lower way was left unjoined. Two sites that lead to one form and hop count once. Each quantity is over the sites that have it in all the methods shown, if there are at least four, and a method that lacks over a fifth of its sites isn't shown. Any groups are by the metals about the defect's anion at the start.", "film's_making": "The film is modelled by 6 cubic, periodic and stoichiometric cells of 168 atoms, with no surface and no hydrogen of their own. A learned potential cooled each from a melt, at 10 K/ps from 1,900 to 700 K, at no pressure. 2 more of this film's cells were dropped for beginning to crystallise. r²SCAN relaxed the cells to zero pressure, though a cube keeps a shear stress of about 1 GPa, and aged them: it put a vacancy (neutral, and +2) or a proton at each O, or a hydride beside each metal atom, relaxed, undid that and relaxed again, and kept any form that was over 0.04 eV lower with no O–O or metal–metal bond. A wider search can still find lower ones. A sputtered or ALD film isn't made so, and its structure may differ.", "known_errors": {"hops": "At 14 sites of seven such defects in two compositions, r²SCAN's search was repeated with about twice the starts and paths. Two, of F and Cl in an O's place, found lower starts and hadn't ended. Of the others' 14 lowest barriers, eight stayed within 0.05 eV, and six fell, by 3 to 23%, so a lower hop is often missed. Converged again in cells four times as large, in r²SCAN at the lower cutoff, 13 barriers moved by 0.06 eV (root mean square; 4% of their mean), and one of them by about 20%. Another, which moves 26 atoms, didn't converge there. At the same structures, 94 r²SCAN barriers, none of them O₂'s, differed in VASP by 0.05 eV (root mean square; 4% of their mean), and the oxide ion's by 9%. Against the RPA at the same structures, 131 barriers of F, Cl, N₂ and the oxide ion differed by 8% in r²SCAN, 4% in HSE06, 5% in DD-PBE0 and 14% in HISS (root mean squares, over their mean of 1.3 eV). But 31 of a peroxide were on average 5% under the RPA's in r²SCAN, and 28% over it in HSE06, 33% in DD-PBE0 and 55% in HISS. These defects' prefactors weren't tested, and nor was the harmonic approximation."}, "lab_check": {"hops": "We know of no measured barrier or rate that is surely this defect's, so these values are unchecked."}, "density_g/cm³": 6.31, "sites": "12 in 6 cells, each an O that was chosen at random, apart from its cell's others", "of_which_are_in_a_lower_form_of_their_cell,_to_which_the_defect_led,_and_needn't_be_typical": 1, "sites_at_which_a_hop_was_found,_by_charge": {"−2": 12, "0": 12}, "the barrier of the lowest hop found at charge −2 (the spare oxide ion moves on), in eV": {"sites": 10, "mean": {"r²SCAN": 0.92, "HSE06": 0.97, "DD-PBE0": 0.97, "HISS": 1.05, "HSE06, relaxed": 0.97}, "standard_deviation": {"r²SCAN": 0.17, "HSE06": 0.2, "DD-PBE0": 0.2, "HISS": 0.25, "HSE06, relaxed": 0.19}, "least": {"r²SCAN": 0.61, "HSE06": 0.65, "DD-PBE0": 0.65, "HISS": 0.64, "HSE06, relaxed": 0.65}, "most": {"r²SCAN": 1.21, "HSE06": 1.29, "DD-PBE0": 1.29, "HISS": 1.39, "HSE06, relaxed": 1.26}, "note": "At 7 of them, in some method and with electrons at the conduction edge, the defect may sooner change its charge."}, "log10 of the rate per second of the lowest hop found at charge −2 (the spare oxide ion moves on), at 100 °C": {"sites": 10, "mean": {"r²SCAN": 1.3, "HSE06": 0.6, "DD-PBE0": 0.6, "HISS": -0.5, "HSE06, relaxed": 0.6}, "standard_deviation": {"r²SCAN": 2.0, "HSE06": 2.2, "DD-PBE0": 2.2, "HISS": 2.7, "HSE06, relaxed": 2.1}}, "log10 of the rate per second of the lowest hop found at charge −2 (the spare oxide ion moves on), at 250 °C": {"sites": 10, "mean": {"r²SCAN": 4.8, "HSE06": 4.3, "DD-PBE0": 4.3, "HISS": 3.6, "HSE06, relaxed": 4.4}, "standard_deviation": {"r²SCAN": 1.4, "HSE06": 1.5, "DD-PBE0": 1.5, "HISS": 1.8, "HSE06, relaxed": 1.4}}, "log10 of the rate per second of the lowest hop found at charge −2 (the spare oxide ion moves on), at 400 °C": {"sites": 10, "mean": {"r²SCAN": 6.8, "HSE06": 6.4, "DD-PBE0": 6.4, "HISS": 5.8, "HSE06, relaxed": 6.4}, "standard_deviation": {"r²SCAN": 1.1, "HSE06": 1.1, "DD-PBE0": 1.1, "HISS": 1.4, "HSE06, relaxed": 1.1}}, "the barrier of the lowest hop found at charge 0 (the O–O bond passes to another pair of O), in eV": {"sites": 12, "mean": {"r²SCAN": 1.03, "HSE06": 1.44, "DD-PBE0": 1.46, "HISS": 1.76, "HSE06, relaxed": 1.44}, "standard_deviation": {"r²SCAN": 0.26, "HSE06": 0.27, "DD-PBE0": 0.27, "HISS": 0.28, "HSE06, relaxed": 0.27}, "least": {"r²SCAN": 0.69, "HSE06": 1.11, "DD-PBE0": 1.14, "HISS": 1.26, "HSE06, relaxed": 1.11}, "most": {"r²SCAN": 1.51, "HSE06": 1.93, "DD-PBE0": 1.95, "HISS": 2.25, "HSE06, relaxed": 1.92}, "note": "At 12 of them, in some method and with electrons at the conduction edge, the defect may sooner change its charge."}, "log10 of the rate per second of the lowest hop found at charge 0 (the O–O bond passes to another pair of O), at 100 °C": {"sites": 12, "mean": {"r²SCAN": -0.7, "HSE06": -6.2, "DD-PBE0": -6.6, "HISS": -10.6, "HSE06, relaxed": -6.3}, "standard_deviation": {"r²SCAN": 3.5, "HSE06": 3.5, "DD-PBE0": 3.5, "HISS": 3.6, "HSE06, relaxed": 3.5}}, "log10 of the rate per second of the lowest hop found at charge 0 (the O–O bond passes to another pair of O), at 250 °C": {"sites": 12, "mean": {"r²SCAN": 3.2, "HSE06": -0.7, "DD-PBE0": -1.0, "HISS": -3.9, "HSE06, relaxed": -0.8}, "standard_deviation": {"r²SCAN": 2.4, "HSE06": 2.4, "DD-PBE0": 2.4, "HISS": 2.5, "HSE06, relaxed": 2.4}}, "log10 of the rate per second of the lowest hop found at charge 0 (the O–O bond passes to another pair of O), at 400 °C": {"sites": 12, "mean": {"r²SCAN": 5.4, "HSE06": 2.3, "DD-PBE0": 2.1, "HISS": -0.1, "HSE06, relaxed": 2.3}, "standard_deviation": {"r²SCAN": 1.9, "HSE06": 1.9, "DD-PBE0": 1.9, "HISS": 1.9, "HSE06, relaxed": 1.9}}}